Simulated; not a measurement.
{"property": "cleavage with guests", "host": "Mo", "host_structure": "bcc", "plane": "(1 0 0)", "guest": "Ge on Mo sites", "coverage": "2.52 per nm², which is 1 in 4 of the plane's own cells", "series": ["The cleavage of bcc Mo on (1 0 0), with guests on Mo sites, 1 in 4 cells", "The cleavage of bcc Mo on (1 0 0), with Ge on Mo sites"], "definition": "The guests lie in an ordered sheet at the cut. The work of separation is the energy to part the crystal at a cut, per unit area, and so is the sum of the two new faces' energies. The rigid one moves the two sides apart with no atom relaxed, and the traction is its slope with the opening. The relaxed work's change for each guest is the guest's energy on the new face less that in the crystal, which is the segregation energy in Rice and Wang's theory of embrittlement. A negative one weakens the crystal. The number of guests is fixed, as in a fast fracture, and every cell is neutral. The relaxed work takes them from their lowest form in the crystal to their lowest on a face, and the rigid one parts the crystal as it has relaxed around them. The rigid values are those of one cut. The cut one layer further along, or one that leaves the guests on the other half, can be weaker. Other defects of the same atoms in the crystal, such as an interstitial guest beside a vacancy, weren't searched, and may be lower. The z axis is the plane's normal, so a slab's upper face is (1 0 0).", "method": "r²SCAN in VASP 6.6.1 (a patched build), on 40 sites that are 15.8 Å thick, in a cell of 6.30 × 6.30 Å, with about 12.5 Å of vacuum once they're apart. The learned potential PET-MAD ranked the plane's cuts, of which r²SCAN's lowest was taken, and searched the clean faces for a reconstruction in this cell. It then relaxed the guest from the faces' outermost Mo sites, and from each sort of Mo site in the crystal, in 22 relaxations. r²SCAN relaxed the lowest forms, and every value and structure here is DFT's. In the crystal the plane's lattice and the cell's lean were held, and its height relaxed on the coarser mesh, so the traction at no opening isn't quite zero. The guest was given no moment of its own in its relaxations. In the guest's relaxations, the host's own atoms were given moments only on a face whose clean form has some. Proposed forms in which a layer peels off, or a whole dense plane of a clean face slides onto other sites, were left out, since in a metastable crystal they begin another phase. The slab's middle, with 8 of its atoms, was held as in the crystal. The rest was relaxed on 18 k-points, and the energy is on 49 k-points, with Methfessel–Paxton smearing of 0.16 eV and, where its faces differ, a dipole correction. A relaxation had that only if the slab has a gap and its two vacuum levels differ by over 1 eV. The closed cell has the same points in the plane, and its cut was opened by lengthening its third vector, with fewer points along that as it opens, which can move the curve's tail by up to 3% of the work. All values are from plane waves to 600 eV and the PAW datasets Mo_sv_GW and Ge_d_GW. Stresses were corrected for the basis's Pulay stress. Moments, parallel on each face, were tried on any d elements among the atoms that lose bonds. A magnetic state is given if it's over 4 meV lower, so where moments are just setting in, a traction can be too high by a few per cent of the peak. PBEsol, RPBE and r²SCAN+rVV10 repeated the key energies, and the traction at r²SCAN's peak, as single points on its structures, strained to their own lattices, but for r²SCAN+rVV10, which is on r²SCAN's. The other functionals had the starting moments of r²SCAN's magnetic states, and tried no others. Bader's charges are from critic2. Neighbours are listed out to 3.33 Å, or to 1.22 times the nearest one's distance if that is more, and gaps are those on the k-mesh. There is no spin–orbit coupling, zero-point motion or temperature.", "known_errors": "On the cases calculated so far, the main method missed its check against published measurements, most of them taken from abstracts or at second hand: against solutes' measured enthalpies of segregation to elements' surfaces, the sign was right in 63 of 69. The size was off by 85% (0.33 eV) at the median of 30, and typically 1.7 times the measured one, and the order was right in 87% of the pairs whose measurements differ by over 30%. In a few tests, a finer k-mesh, a thicker slab or single points in a second code, our DFT code, moved a guest's change in the relaxed work by about 0.01 eV, or under 1% of its cell's work. A harder search of 9 random cases moved none by over 0.01 eV. Those forms are included, but a face, or a guest on a site, may have a lower one too. The changes in the rigid work and the traction depend far more on the guest's form, and on how it lies to the cut: with N in AlN, two equally low forms give the first as 0.0 and −1.0 eV. ", "doubts": ["Some of these results are doubtful; see the notes after them."], "change_in_the_relaxed_work_eV_per_guest": {"r2SCAN": -2.0, "PBEsol": -1.95, "RPBE": -1.92, "r2SCAN+rVV10": -2.02}, "agreement_on_that_change": "The methods agree on the sign. They span 0.1 eV, or 5% of their mean size.", "change_in_the_relaxed_work_percent": {"r2SCAN": -11.9, "PBEsol": -11.2, "RPBE": -12.8, "r2SCAN+rVV10": -10.9}, "change_in_the_rigid_work_eV_per_guest": {"r2SCAN": -2.23, "PBEsol": -2.09, "RPBE": -2.11, "r2SCAN+rVV10": -2.26}, "change_in_the_peak_traction_percent": {"r2SCAN": -8.8, "PBEsol": -7.3, "RPBE": -8.6, "r2SCAN+rVV10": -8.6}, "agreement_on_the_traction's_change": "The methods agree on the sign. They span 1.5 percentage points, or 18% of their mean size.", "relaxed_work_of_separation_J_per_m2": {"with_guests": {"r2SCAN": 6.0, "PBEsol": 6.28, "RPBE": 5.19, "r2SCAN+rVV10": 6.67}, "clean": {"r2SCAN": 6.81, "PBEsol": 7.08, "RPBE": 5.96, "r2SCAN+rVV10": 7.48}}, "peak_traction_GPa": {"with_guests": {"r2SCAN": 39.1, "PBEsol": 39.1, "RPBE": 34.0, "r2SCAN+rVV10": 40.8}, "clean": {"r2SCAN": 42.9, "PBEsol": 42.2, "RPBE": 37.1, "r2SCAN+rVV10": 44.6}}, "cut": {"bonds_broken_in_the_cell": "16 Mo–Mo of 2.73 Å, 8 Mo–Mo of 3.15 Å", "outermost_atoms": "4 Mo on both faces", "gap_between_its_atomic_planes_ang": 1.58}, "perfect_crystal_r2SCAN": {"space_group": "Im-3m (229)", "conventional_cell_to_which_the_indices_refer": {"a_ang": 3.151}, "atoms": [{"element": "Mo", "neighbours_ang": "8 Mo at 2.729, 6 Mo at 3.151", "bader_charge_e": 0.0}]}, "guest_in_the_crystal_r2SCAN": {"distance_from_the_cut's_middle_ang": 0.79, "neighbours_ang": "8 Mo at 2.752, 2 Mo at 3.114, 4 Mo at 3.151", "bader_charge_e": -0.56, "expansion_along_the_normal_on_the_coarser_mesh_ang": -0.01, "that_on_the_finer_mesh_estimated_from_its_remaining_stress_ang": -0.04, "starts_on_the_coarser_mesh": [{"start": "one of the search's", "ended": "as the one given"}], "structure": {"cell_ang": [[6.303, 0.0, 0.0], [0.0, 6.303, 0.0], [0.0, 0.0, 15.749]], "atoms_ang": ["Mo 1.561 -1.561 0.799", "Mo 3.151 -3.151 2.326", "Mo 4.727 -4.727 3.935", "Mo 6.303 -6.303 5.498", "Mo 7.878 -7.878 7.087", "Mo 9.454 -9.454 8.678", "Mo 11.030 -11.030 10.239", "Mo 12.606 -12.606 11.816", "Mo 14.167 -14.167 13.375", "Mo 1.561 1.561 0.799", "Mo 3.151 0.000 2.365", "Mo 4.727 -1.575 3.935", "Mo 6.303 -3.151 5.513", "Mo 7.878 -4.728 7.087", "Mo 9.454 -6.303 8.661", "Mo 11.030 -7.878 10.239", "Mo 12.606 -9.454 11.809", "Mo 14.167 -11.044 13.375", "Mo 15.757 -12.606 14.961", "Mo 4.742 -1.561 0.799", "Mo 6.303 -3.151 2.365", "Mo 7.878 -4.727 3.935", "Mo 9.454 -6.303 5.513", "Mo 11.030 -7.878 7.087", "Mo 12.606 -9.454 8.661", "Mo 14.181 -11.030 10.239", "Mo 15.757 -12.606 11.809", "Mo 17.347 -14.167 13.375", "Mo 18.908 -15.757 14.961", "Mo 4.742 1.561 0.799", "Mo 6.303 0.000 2.358", "Mo 7.878 -1.575 3.935", "Mo 9.454 -3.151 5.495", "Mo 11.030 -4.728 7.087", "Mo 12.606 -6.303 8.676", "Mo 14.181 -7.878 10.239", "Mo 15.757 -9.454 11.848", "Mo 17.347 -11.044 13.375", "Mo 18.908 -12.606 14.961", "Ge 15.757 -15.757 14.961"]}}, "guest_on_a_face_r2SCAN": {"face": "upper", "height_over_the_host's_outermost_atom_ang": 0.15, "neighbours_ang": "4 Mo at 2.717, 1 Mo at 3.090, 4 Mo at 3.155", "bader_charge_e": -0.59, "work_function_eV": {"upper_face": 3.7, "lower_face": 3.97}, "starts_on_the_coarser_mesh": [{"start": "one of the search's", "ended": "as the one given"}], "structure": {"cell_ang": [[6.303, 0.0, 0.0], [0.0, 6.303, 0.0], [0.0, 0.0, 26.7]], "atoms_ang": ["Mo 1.745 -1.397 6.360", "Mo 3.141 -3.162 7.792", "Mo 4.730 -4.724 9.406", "Mo 6.300 -6.306 10.958", "Mo 7.879 -7.879 12.553", "Mo 9.454 -9.454 14.128", "Mo 11.027 -11.028 15.729", "Mo 12.605 -12.606 17.228", "Mo 14.158 -14.157 18.906", "Mo 1.404 1.403 6.359", "Mo 3.161 0.009 7.794", "Mo 4.727 -1.576 9.408", "Mo 6.302 -3.152 10.958", "Mo 7.879 -4.727 12.553", "Mo 9.454 -6.303 14.128", "Mo 11.028 -7.881 15.729", "Mo 12.606 -9.454 17.248", "Mo 14.158 -11.053 18.907", "Mo 15.756 -12.602 20.256", "Mo 4.555 -1.748 6.363", "Mo 6.312 -3.142 7.794", "Mo 7.877 -4.729 9.406", "Mo 9.454 -6.304 10.958", "Mo 11.030 -7.879 12.553", "Mo 12.606 -9.454 14.128", "Mo 14.186 -11.026 15.730", "Mo 15.758 -12.605 17.248", "Mo 17.357 -14.157 18.908", "Mo 18.913 -15.759 20.256", "Mo 4.906 1.745 6.360", "Mo 6.295 -0.008 7.793", "Mo 7.882 -1.573 9.406", "Mo 9.452 -3.154 10.953", "Mo 11.030 -4.727 12.553", "Mo 12.606 -6.303 14.128", "Mo 14.183 -7.882 15.729", "Mo 15.757 -9.455 17.321", "Mo 17.358 -11.054 18.906", "Mo 18.906 -12.608 20.239", "Ge 15.758 -15.756 20.411"]}}, "clean_slab_r2SCAN": {"work_function_eV": 3.97, "largest_move_from_the_crystal's_sites_ang": 0.27, "gain_over_the_plane's_own_cell_by_reconstructing_J_per_m2": 0.15}, "rigid_opening_with_guests_r2SCAN": {"columns": ["opening_ang", "energy_J_per_m2", "traction_GPa", "largest_moment_muB"], "rows": ["0 | 0.0 | 0.71 | –", "0.25 | 0.433 | 28.9 | –", "0.45 | 1.113 | 37.5 | –", "0.61 | 1.73 | 39.1 | –", "0.65 | 1.886 | 39.0 | –", "0.9 | 2.828 | 35.8 | –", "1.4 | 4.345 | 24.7 | –", "2.2 | 5.695 | 10.8 | 0.58", "apart | 6.673 | – | 0.62"]}, "rigid_opening_clean_r2SCAN": {"columns": ["opening_ang", "energy_J_per_m2", "traction_GPa", "largest_moment_muB"], "rows": ["0 | 0.0 | -0.46 | –", "0.25 | 0.418 | 31.0 | –", "0.45 | 1.153 | 40.9 | –", "0.65 | 2.0 | 42.9 | –", "0.9 | 3.052 | 40.6 | –", "1.4 | 4.792 | 29.3 | –", "2.2 | 6.391 | 12.4 | 0.62", "apart | 7.573 | – | 0.74"]}, "notes_on_the_results": {"doubts": ["From either of two starts, a single point for PBEsol's value kept under half the moments of the state that it repeats, so it may be another magnetic state's.", "From either of two starts, a single point for RPBE's value kept under half the moments of the state that it repeats, so it may be another magnetic state's.", "r²SCAN gave the host's atoms at the faces moments of up to 0.74 μB, though the crystal isn't a magnet. It tends to overstate metals' magnetism."]}, "run_times": ["r²SCAN relaxation of the crystal, in VASP (1 atoms): 178 s on 16 vCPUs (AMD EPYC).", "a search of cuts and their faces on the learned potential PET-MAD (10 atoms): 68 s on 16 vCPUs (Intel Xeon).", "r²SCAN relaxation of a slab, in VASP (10 atoms): 504 s on 16 vCPUs (AMD EPYC).", "r²SCAN trial of moments, in VASP (10 atoms): 2,384 s on 16 vCPUs (AMD EPYC).", "r²SCAN relaxation of a slab, from a shake, in VASP (10 atoms): 1,091 s on 16 vCPUs (AMD EPYC).", "a search of faces in a wider cell on the learned potential PET-MAD (40 atoms): 252 s on 16 vCPUs (Intel Xeon).", "r²SCAN relaxation of a slab, in VASP, 3 runs (40 atoms): 1,081 to 5,321 s each on 32 vCPUs (AMD EPYC).", "r²SCAN trial of moments, in VASP (40 atoms): 6,161 s on 32 vCPUs (AMD EPYC).", "r²SCAN relaxation of a slab, from a shake, in VASP (40 atoms): 6,433 s on 32 vCPUs (AMD EPYC).", "a search of a guest's sites on the learned potential PET-MAD (40 atoms): 65 s on 16 vCPUs (Intel Xeon).", "r²SCAN single point of the closed cell, in VASP, 3 runs (40 atoms): 1,000 to 1,833 s each on 32 vCPUs (AMD EPYC).", "r²SCAN single point of a slab, in VASP, 4 runs (40 atoms): 3,921 to 9,836 s each on 32 vCPUs (AMD EPYC, Intel Xeon).", "r²SCAN single point of a partly opened cut, in VASP, 13 runs (40 atoms): 1,356 to 14,147 s each on 32 vCPUs (AMD EPYC, Intel Xeon).", "PBEsol relaxation of the crystal, in VASP (1 atoms): 78 s on 16 vCPUs (AMD EPYC).", "PBEsol single point of the closed cell, in VASP, 2 runs (40 atoms): 855 to 1,624 s each on 32 vCPUs (Intel Xeon).", "PBEsol single point of a slab, in VASP, 6 runs (40 atoms): 1,994 to 10,021 s each on 32 vCPUs (AMD EPYC, Intel Xeon).", "PBEsol single point of a partly opened cut, in VASP, 2 runs (40 atoms): 907 to 1,417 s each on 32 vCPUs (Intel Xeon).", "RPBE relaxation of the crystal, in VASP (1 atoms): 36 s on 16 vCPUs (AMD EPYC).", "RPBE single point of the closed cell, in VASP, 2 runs (40 atoms): 942 to 982 s each on 32 vCPUs (AMD EPYC, Intel Xeon).", "RPBE single point of a slab, in VASP, 6 runs (40 atoms): 1,734 to 7,124 s each on 32 vCPUs (AMD EPYC, Intel Xeon).", "RPBE single point of a partly opened cut, in VASP, 2 runs (40 atoms): 847 to 1,260 s each on 32 vCPUs (AMD EPYC).", "r²SCAN+rVV10 single point of the closed cell, in VASP, 2 runs (40 atoms): 1,224 to 1,258 s each on 32 vCPUs (AMD EPYC).", "r²SCAN+rVV10 single point of a slab, in VASP, 4 runs (40 atoms): 1,966 to 10,437 s each on 32 vCPUs (AMD EPYC, Intel Xeon).", "r²SCAN+rVV10 single point of a partly opened cut, in VASP, 2 runs (40 atoms): 1,433 to 1,623 s each on 32 vCPUs (AMD EPYC, Intel Xeon).", "r²SCAN relaxation of the crystal with its guest, in VASP (40 atoms): 2,832 s on 32 vCPUs (AMD EPYC)."]}